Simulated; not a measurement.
{"material": "amorphous Al₅₅Si₄₅ oxynitride with 36% N", "family": "silicate, aluminate and oxynitride glasses", "design": {"Al": 55, "Mg": 0, "Sr": 0, "La": 0, "Y": 0, "Sc": 0, "Ta": 0, "Ti": 0, "nitrogen": 36}, "nominal_atomic_percent": {"Al": 22.34, "Si": 18.28, "O": 38.0, "N": 21.38}, "method": "One small cell of this glass, which a learned potential quenched from the melt. r²SCAN in the DFT code relaxed the atoms without spin, in a cell whose volume the potential had set, and HSE06 was run on the result. A gap lies between a cell's highest filled and lowest empty levels at Γ, so tail and defect states count. The formation energy is from the elements' crystals and O₂ and N₂ molecules, with no correction. The quench is many orders of magnitude faster than any real melt's, and the glass has no hydrogen or pores, so a deposited film may be denser or lighter. This composition may crystallise, unmix or lose nitrogen when it is really melted.", "check_against_measurements": "None of these values has been checked against measurements.", "atoms_in_the_cell": {"Al": 17, "N": 17, "O": 30, "Si": 15}, "shows_crystalline_order": false, "formation_energy_ev_per_atom": -2.259, "r2scan_gap_ev": 3.41, "hse06_gap_ev": 4.321, "relaxation": {"converged": true, "steps": 5, "energy_change_ev": -0.089, "largest_force_left_ev_per_angstrom": 0.025}, "structure_from_the_learned_potential": {"cubic_cell_side_angstrom": 9.814, "positions_angstrom": {"Al": [[2.57, 2.258, 0.582], [9.27, 4.345, 0.466], [5.049, 1.656, 2.828], [4.49, 4.415, 1.316], [2.01, 8.052, 0.812], [8.892, 5.08, 7.803], [1.94, 0.947, 7.568], [7.328, 6.107, 5.143], [7.298, 9.218, 6.468], [4.199, 0.47, 9.606], [6.857, 4.545, 9.405], [0.47, 7.026, 6.007], [1.027, 6.892, 3.42], [8.408, 1.7, 8.325], [3.236, 5.652, 5.796], [3.482, 8.964, 2.857], [2.298, 5.051, 9.014]], "N": [[4.572, 5.253, 4.485], [3.777, 8.797, 0.985], [4.54, 8.005, 3.98], [6.886, 6.554, 3.389], [2.836, 6.861, 9.348], [2.66, 4.049, 0.871], [1.012, 7.845, 7.511], [5.568, 2.184, 4.621], [3.706, 7.357, 6.542], [2.998, 1.975, 8.684], [4.695, 6.226, 1.691], [2.605, 1.906, 6.1], [2.947, 4.557, 7.329], [8.088, 8.516, 8.016], [7.4, 8.015, 0.856], [8.305, 3.509, 8.795], [0.157, 0.741, 7.95]], "O": [[0.459, 5.189, 9.003], [1.195, 1.292, 1.105], [5.047, 2.606, 7.17], [9.243, 9.686, 2.568], [5.434, 9.699, 6.159], [7.459, 5.983, 8.473], [0.24, 8.092, 4.608], [4.064, 1.614, 1.254], [0.453, 8.795, 0.182], [6.307, 0.525, 2.262], [5.359, 3.522, 2.624], [6.986, 4.395, 5.087], [1.64, 6.129, 5.1], [9.385, 6.754, 2.417], [8.328, 0.805, 0.376], [6.459, 7.522, 5.955], [8.869, 5.947, 6.22], [0.866, 0.864, 4.435], [2.16, 3.047, 3.496], [7.799, 5.276, 1.028], [8.186, 9.673, 5.046], [3.035, 9.375, 8.236], [5.947, 0.272, 9.443], [7.228, 1.276, 6.998], [5.469, 7.417, 8.996], [1.861, 8.245, 2.567], [5.261, 4.15, 9.619], [3.404, 0.78, 3.607], [1.928, 5.638, 2.675], [0.191, 3.725, 1.863]], "Si": [[9.756, 0.33, 1.126], [4.901, 8.14, 5.638], [4.378, 7.275, 0.403], [1.687, 4.125, 2.329], [7.107, 7.532, 9.017], [3.43, 2.926, 7.29], [5.793, 1.586, 6.166], [7.843, 6.71, 2.003], [6.898, 9.737, 0.906], [5.639, 3.877, 4.311], [2.271, 1.704, 4.455], [5.144, 6.511, 3.339], [2.719, 7.81, 7.82], [9.738, 8.912, 8.283], [9.507, 9.596, 4.18]]}}, "structure_relaxed_by_dft": {"cubic_cell_side_angstrom": 9.814, "positions_angstrom": {"Al": [[2.584, 2.261, 0.583], [9.264, 4.356, 0.488], [5.069, 1.671, 2.836], [4.487, 4.415, 1.318], [2.018, 8.09, 0.797], [8.892, 5.091, 7.811], [1.931, 0.96, 7.564], [7.322, 6.085, 5.143], [7.296, 9.232, 6.444], [4.203, 0.484, 9.607], [6.844, 4.542, 9.414], [0.467, 7.026, 5.994], [1.033, 6.877, 3.406], [8.398, 1.705, 8.317], [3.259, 5.662, 5.806], [3.496, 8.963, 2.858], [2.311, 5.052, 9.022]], "N": [[4.597, 5.268, 4.509], [3.787, 8.814, 0.981], [4.55, 8.005, 3.979], [6.889, 6.527, 3.387], [2.83, 6.875, 9.35], [2.659, 4.047, 0.879], [1.013, 7.866, 7.488], [5.541, 2.193, 4.625], [3.72, 7.375, 6.551], [2.992, 1.972, 8.682], [4.688, 6.231, 1.694], [2.603, 1.914, 6.097], [2.953, 4.557, 7.336], [8.069, 8.531, 8.008], [7.367, 7.996, 0.866], [8.301, 3.518, 8.795], [0.141, 0.749, 7.93]], "O": [[0.457, 5.185, 9.014], [1.206, 1.27, 1.08], [5.045, 2.618, 7.172], [9.226, 9.677, 2.561], [5.44, 9.707, 6.158], [7.462, 5.989, 8.487], [0.173, 8.051, 4.576], [4.093, 1.643, 1.248], [0.428, 8.788, 0.173], [6.312, 0.51, 2.282], [5.37, 3.541, 2.636], [6.997, 4.37, 5.109], [1.659, 6.154, 5.109], [9.404, 6.712, 2.366], [8.323, 0.807, 0.386], [6.474, 7.534, 5.943], [8.876, 5.942, 6.228], [0.896, 0.801, 4.439], [2.159, 3.022, 3.488], [7.778, 5.249, 1.039], [8.188, 9.712, 5.035], [3.023, 9.387, 8.243], [5.953, 0.269, 9.457], [7.22, 1.28, 6.996], [5.457, 7.411, 8.979], [1.874, 8.229, 2.556], [5.245, 4.175, 9.617], [3.419, 0.772, 3.6], [1.945, 5.608, 2.716], [0.184, 3.721, 1.874]], "Si": [[9.753, 0.331, 1.121], [4.913, 8.146, 5.632], [4.38, 7.281, 0.408], [1.685, 4.114, 2.334], [7.096, 7.539, 9.012], [3.425, 2.925, 7.297], [5.783, 1.602, 6.167], [7.845, 6.686, 2.008], [6.89, 9.726, 0.924], [5.648, 3.879, 4.323], [2.279, 1.681, 4.45], [5.139, 6.508, 3.344], [2.724, 7.828, 7.82], [9.721, 8.925, 8.263], [9.503, 9.581, 4.17]]}}, "run_times": ["a learned potential's quench at 7 K/ps in LAMMPS, 4 melts to a run, 4 runs (399 to 401 atoms): 4,814 to 4,957 s each on 4 vCPUs (AMD EPYC).", "a learned potential's quench of 6 small cells in LAMMPS (79 atoms): 323 s on 4 vCPUs (AMD EPYC).", "r²SCAN relaxation, 6 runs (79 to 81 atoms): 31 to 67 s each on 16 vCPUs (AMD EPYC).", "r²SCAN single point, 6 runs (79 to 81 atoms): 5 to 9 s each on 16 vCPUs (AMD EPYC, Intel Xeon).", "HSE06 single point, 6 runs (79 to 81 atoms): 12 to 20 s each on 16 vCPUs (AMD EPYC)."]}